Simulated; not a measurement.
{"material": "P2₁/c MoO₂(10-1) on P3₁21 Te(10-10)", "family": "metals on semiconductors and insulators", "design": {"substrate": "Te", "film": "MoO2", "fit": 1}, "method": "One abrupt interface between two stoichiometric slabs in vacuum, at 0 K, with the film strained to the substrate. Each crystal was relaxed beforehand in r²SCAN+rVV10 in VASP. The learned potential PET-MAD ranked its faces and endings, and with D3 chose the arrangement, and but for a ferromagnet set the film's thinning and inner displacements and each slab's far face, which DFT holds as they are. r²SCAN+rVV10 in our DFT code (PAW, 480 eV, dipole correction) relaxed up to 6 Å on each side of the interface, and the same atoms of each slab alone, for up to three pairs of endings. The values are those of the pair with the highest work of separation less what its two cuts cost in the potential. Band edges are those of the unstrained bulk crystals in HSE06, plus any spin–orbit shift from r²SCAN in VASP, lined up by the atoms' potentials in each slab's middle, and followed to the interface along any field there.", "check_against_measurements": {"summary": "The barriers were compared with published measurements on 249 pairs, whatever face was measured and with a pair's two barriers related by its measured gap, and were 0.45 eV off for electrons and 0.53 for holes (root mean square), with the largest misses on wide gaps. Their differences between two substrates under one metal beat predicting none, though for electrons only narrowly without the gaps of over 5 eV, but those between two metals on one substrate didn't: they were 0.44 eV off against 0.38, though 70% of those measured at 0.2 eV or more had the right sign. The works were compared with those of 62 pairs, mostly from liquid drops on ceramics or glass and then raised by 28% (the median by which the solid metals' calculated surface energies exceed their liquids' measured surface tensions), and were 0.76 J/m² too high on average, most of all on nitrides, SiC and diamond, and their differences were worse than predicting none (1.04 against 0.54 J/m²). The dipole is unchecked. Where two metals' barriers were calculated to differ by 0.65 eV or more, the measured difference was typically a third of that, so a ranking of metals is the calculation's, and may not hold in real contacts. The 25 electron barriers that were calculated at 0.6 eV or less, with 1.5 eV or more for holes, were 0.5 eV too low on average. About a fifth of the library was added after this comparison: most of its magnets, ordered alloys and semimetals, every crystal of over 24 atoms, and those with Pr, Nd or a noble gas. Eleven electron barriers with those metals, seven of them Cr's, were then 0.77 eV off, or 0.43 without Cr on BN, which was 2.2 eV too low. Three more were stopped unfinished.", "properties": {"electron barrier": {"bar": "missed, with an error in a change of substrate of 0.63 eV, against a bar of 0.40 and 1.31 for predicting no change", "least_change_taken_as_resolved": "0.65 eV"}, "hole barrier": {"bar": "missed, with an error in a change of substrate of 0.80 eV, against a bar of 0.40 and 1.71 for predicting no change", "least_change_taken_as_resolved": "0.8 eV"}}, "failed": {"a barrier's change between two metals on one substrate": "an error of 0.44 eV, against a bar of 0.40 and 0.38 for predicting no change", "work of separation": "an error in a change of 1.04 J/m², against a bar of 0.45 and 0.54 for predicting no change"}}, "known_limit": "Against measurements of liquid metals on crystals with a gap, this method's works of separation did worse than predicting no change. They are those of ideal, clean faces, and can be many times the measured ones, above all on diamond, SiC and nitrides.", "warnings": ["Nothing tests whether the two crystals would react, or whether this interface could be grown. Other faces, endings or oxygen contents can give very different values."], "caution": "Some of these results are doubtful; see the notes after them.", "substrate": {"formula": "Te", "space_group": "P3_121", "lattice_lengths_A": [4.467, 4.467, 5.95], "face": "(10-10)", "cells_in_the_ending": 1, "outer_planes_before_relaxing": "Te, Te at 1.0 Å, Te at 2.1 Å", "hse06_gap_eV": 0.41, "spin_orbit_coupling_included": true, "bare_ionisation_energy_eV": 4.7, "bare_electron_affinity_eV": 4.29}, "film": {"formula": "MoO2", "space_group": "P2_1/c", "lattice_lengths_A": [5.534, 4.865, 5.636], "face": "(10-1)", "cells_in_the_ending": 1, "outer_planes_before_relaxing": "O₂, Mo₂ at 1.1 Å, O₂ at 2.2 Å, O₂ at 2.5 Å", "bare_work_function_eV": 6.14}, "fit": "5 cells of MoO₂(10-1) on 5 of Te(10-10), with [111] along [1-21-3], in 132.9 Å² and 240 atoms; the film is strained by +0.8% and −2.6% in the plane and +1.0% along its normal", "values": {"electron_barrier_eV": 0.61, "hole_barrier_eV": -0.2, "work_of_separation_J_per_m2": 0.24, "shortest_distance_across_A": 2.84, "interface_dipole_eV": 1.25}, "standard_errors": {"electron_barrier_eV": 0.2, "hole_barrier_eV": 0.2}, "definitions": {"electron_barrier_eV": "The substrate's conduction edge less the Fermi level.", "hole_barrier_eV": "The Fermi level less the substrate's valence edge.", "work_of_separation_J_per_m2": "The energy to part the interface into two relaxed slabs, with the film still strained.", "shortest_distance_across_A": "The shortest distance between an atom of the substrate and one of the film.", "interface_dipole_eV": "How far joining raises the film's levels against the substrate's, from where a common vacuum level puts them.", "standard_errors": "Rough allowances for tied endings, a field in a slab or charge in r²SCAN's bands. They aren't statistical, and leave out the method's own error."}, "search": ["the learned potential PET-MAD, with D3's dispersion, relaxed 32 placings, and has a work of separation of 0.20 J/m² for this one", "Te ends, before relaxing and in one cell of its face, in Te, Te at 1.0 Å, Te at 2.1 Å", "MoO₂ ends, before relaxing and in one cell of its face, in O₂, Mo₂ at 1.1 Å, O₂ at 2.2 Å, O₂ at 2.5 Å"], "other_endings": [], "bonding": "shortest distance across 2.84 Å (O–Te, the film's atom first); contacts within 1.17 times their covalent radii and 0.7 Å of both atoms' shortest: none", "structure": {"cell_A": [[4.467, 5.95, 0.0], [-13.4, 11.901, 0.0], [0.0, 0.0, 50.4]], "symbols": "Te Te Te Te Te Te Te Te Te Te Te Te Te Te Te Te Te Te Te Te Te Te Te Te Te Te Te Te Te Te Te Te Te Te Te Te Te Te Te Te Te Te Te Te Te Te Te Te Te Te Te Te Te Te Te Te Te Te Te Te Te Te Te Te Te Te Te Te Te Te Te Te Te Te Te Te Te Te Te Te Te Te Te Te Te Te Te Te Te Te O O Mo Mo O O O O Mo Mo O O O O Mo Mo O O O O Mo Mo O O O O Mo Mo O O O O Mo Mo O O O O Mo Mo O O O O Mo Mo O O O O Mo Mo O O O O Mo Mo O O O O Mo Mo O O O O Mo Mo O O O O Mo Mo O O O O Mo Mo O O O O Mo Mo O O O O Mo Mo O O O O Mo Mo O O O O Mo Mo O O O O Mo Mo O O O O Mo Mo O O O O Mo Mo O O O O Mo Mo O O O O Mo Mo O O O O Mo Mo O O O O Mo Mo O O", "substrate_atoms": 90, "positions_from_the_learned_potential_A": [[-6.18, 11.79, 6.86], [-7.86, 13.8, 7.78], [-10.58, 9.83, 8.89], [-8.36, 11.89, 10.78], [-5.65, 13.88, 11.8], [-8.34, 15.87, 12.82], [-6.11, 11.9, 14.64], [-7.88, 13.88, 15.67], [-10.57, 9.92, 16.69], [-8.34, 11.9, 18.51], [-5.65, 13.88, 19.53], [-8.34, 15.87, 20.56], [-6.11, 11.9, 22.38], [-7.88, 13.88, 23.4], [-10.59, 9.92, 24.42], [-8.41, 11.94, 26.37], [-5.73, 13.94, 27.41], [-8.39, 15.9, 28.33], [-1.72, 5.84, 6.86], [-3.4, 7.85, 7.78], [-1.65, 9.83, 8.89], [-3.89, 5.94, 10.78], [-1.18, 7.93, 11.8], [-3.87, 9.92, 12.82], [-1.64, 5.95, 14.64], [-3.42, 7.93, 15.67], [-1.64, 9.92, 16.69], [-3.87, 5.95, 18.51], [-1.18, 7.93, 19.53], [-3.87, 9.92, 20.56], [-1.64, 5.95, 22.38], [-3.42, 7.93, 23.4], [-1.65, 9.93, 24.42], [-3.97, 6.05, 26.21], [-1.25, 8.04, 27.36], [-4.06, 10.03, 28.28], [-6.18, 5.84, 6.86], [-7.86, 7.85, 7.78], [-6.12, 9.83, 8.89], [-3.89, 11.89, 10.78], [-5.65, 7.93, 11.8], [-8.34, 9.92, 12.82], [-6.11, 5.95, 14.64], [-7.88, 7.93, 15.67], [-6.11, 9.92, 16.69], [-3.87, 11.9, 18.51], [-5.65, 7.93, 19.53], [-8.34, 9.92, 20.56], [-6.11, 5.95, 22.38], [-7.88, 7.93, 23.4], [-6.12, 9.93, 24.43], [-3.98, 11.97, 26.28], [-5.75, 8.01, 27.35], [-8.48, 9.98, 28.37], [-10.65, 11.79, 6.86], [1.07, 1.9, 7.78], [2.82, 3.88, 8.89], [-12.83, 11.89, 10.78], [-10.12, 13.88, 11.8], [0.59, 3.97, 12.82], [-10.57, 11.9, 14.64], [1.05, 1.98, 15.67], [2.83, 3.97, 16.69], [-12.81, 11.9, 18.51], [-10.12, 13.88, 19.53], [0.59, 3.97, 20.56], [-10.57, 11.9, 22.38], [1.05, 1.98, 23.4], [2.81, 3.97, 24.42], [-12.85, 11.95, 26.34], [-10.15, 13.93, 27.44], [0.48, 4.06, 28.27], [2.75, 5.84, 6.86], [1.07, 7.85, 7.78], [-1.65, 3.88, 8.89], [0.57, 5.94, 10.78], [-1.18, 1.98, 11.8], [-3.87, 3.97, 12.82], [2.83, 5.95, 14.64], [1.05, 7.93, 15.67], [-1.64, 3.97, 16.69], [0.59, 5.95, 18.51], [-1.18, 1.98, 19.53], [-3.87, 3.97, 20.56], [2.83, 5.95, 22.38], [1.05, 7.93, 23.4], [-1.65, 3.98, 24.42], [0.51, 6.03, 26.27], [-1.22, 2.05, 27.4], [-4.02, 4.11, 28.22], [3.74, 5.32, 43.54], [-11.44, 11.42, 43.28], [2.41, 5.11, 42.2], [-12.94, 11.56, 42.07], [-11.75, 13.02, 41.33], [3.4, 6.51, 41.18], [2.57, 3.79, 40.9], [-8.22, 16.19, 40.78], [1.54, 2.44, 39.78], [-9.47, 14.92, 39.66], [0.29, 1.17, 38.78], [2.02, 6.4, 38.64], [-11.34, 10.9, 38.44], [-9.63, 16.32, 38.3], [-12.79, 11.71, 37.37], [-10.39, 12.15, 37.22], [3.42, 6.36, 36.31], [-11.84, 12.98, 36.17], [-8.24, 16.28, 35.95], [2.44, 3.67, 35.8], [-1.21, 1.81, 34.94], [-6.86, 15.47, 34.81], [2.01, 6.48, 33.84], [0.17, 1.03, 33.7], [-9.6, 16.15, 33.39], [-11.43, 10.85, 33.26], [2.27, 5.18, 32.53], [-13.08, 11.62, 32.4], [-11.73, 12.38, 31.27], [3.43, 5.53, 31.06], [-8.77, 12.46, 43.54], [-6.08, 12.61, 43.28], [-10.09, 12.25, 42.2], [-7.58, 12.75, 42.07], [-6.39, 14.21, 41.33], [-9.1, 13.65, 41.18], [-9.94, 10.93, 40.9], [-7.32, 11.43, 40.78], [-6.5, 15.53, 39.78], [-8.57, 10.16, 39.66], [-7.75, 14.26, 38.78], [-10.48, 13.54, 38.64], [-5.98, 12.09, 38.44], [-8.73, 11.56, 38.3], [-7.43, 12.9, 37.37], [-5.03, 13.34, 37.22], [-9.09, 13.5, 36.3], [-6.48, 14.17, 36.17], [-7.35, 11.52, 35.95], [-10.07, 10.8, 35.8], [-9.25, 14.9, 34.93], [-5.97, 10.71, 34.81], [-10.5, 13.62, 33.81], [-7.87, 14.12, 33.7], [-8.72, 11.38, 33.36], [-6.07, 12.03, 33.26], [-10.24, 12.3, 32.5], [-7.72, 12.81, 32.39], [-6.37, 13.58, 31.26], [-9.05, 12.66, 31.04], [-2.52, 8.89, 43.54], [0.18, 9.04, 43.28], [-3.84, 8.68, 42.2], [-1.32, 9.18, 42.07], [-4.6, 4.69, 41.33], [-2.85, 10.08, 41.18], [-3.69, 7.36, 40.9], [-1.07, 7.86, 40.78], [-4.71, 6.01, 39.78], [-2.32, 6.59, 39.66], [-1.5, 10.69, 38.78], [-4.23, 9.97, 38.64], [0.27, 8.52, 38.44], [-2.48, 7.99, 38.3], [-1.18, 9.33, 37.37], [-3.24, 3.82, 37.22], [-2.84, 9.93, 36.31], [-4.7, 4.65, 36.17], [-1.1, 7.94, 35.96], [-3.82, 7.23, 35.81], [-3.01, 11.32, 34.93], [0.28, 7.13, 34.83], [-4.25, 10.03, 33.82], [-1.63, 10.54, 33.71], [-2.47, 7.79, 33.39], [0.17, 8.45, 33.29], [-4.0, 8.71, 32.53], [-1.48, 9.21, 32.42], [-0.12, 9.99, 31.3], [-2.8, 9.05, 31.05], [-7.88, 7.7, 43.54], [-5.18, 7.85, 43.28], [-4.73, 13.44, 42.2], [-6.68, 7.99, 42.07], [-5.5, 9.45, 41.33], [-8.21, 8.89, 41.18], [-4.58, 12.12, 40.9], [-6.43, 6.67, 40.78], [-5.6, 10.77, 39.78], [-3.21, 11.35, 39.66], [-6.86, 9.5, 38.78], [-9.59, 8.78, 38.64], [-5.09, 7.33, 38.44], [-3.37, 12.75, 38.3], [-6.54, 8.14, 37.37], [-4.13, 8.58, 37.22], [-8.2, 8.74, 36.3], [-5.59, 9.41, 36.17], [-6.46, 6.76, 35.95], [-4.71, 11.99, 35.8], [-8.36, 10.13, 34.93], [-5.08, 5.95, 34.82], [-9.61, 8.85, 33.81], [-6.98, 9.35, 33.69], [-3.36, 12.56, 33.37], [-5.19, 7.26, 33.27], [-4.88, 13.49, 32.5], [-6.84, 8.03, 32.4], [-5.47, 8.8, 31.27], [-8.16, 7.89, 31.03], [-1.62, 4.13, 43.54], [1.07, 4.28, 43.28], [-2.94, 3.92, 42.2], [-0.43, 4.42, 42.07], [0.76, 5.88, 41.33], [-1.96, 5.32, 41.18], [-2.79, 2.6, 40.9], [-0.18, 3.1, 40.78], [0.65, 7.2, 39.78], [-1.43, 1.83, 39.66], [-0.61, 5.93, 38.78], [-3.34, 5.21, 38.64], [1.16, 3.76, 38.44], [-1.59, 3.23, 38.3], [-0.29, 4.57, 37.37], [2.12, 5.01, 37.22], [-1.95, 5.17, 36.32], [0.66, 5.84, 36.18], [-0.19, 3.2, 35.95], [1.55, 8.42, 35.81], [-2.11, 6.55, 34.95], [1.19, 2.39, 34.81], [-3.36, 5.28, 33.83], [-0.74, 5.77, 33.73], [-1.57, 3.06, 33.4], [1.08, 3.71, 33.25], [-3.1, 3.96, 32.54], [-0.59, 4.47, 32.4], [0.75, 5.35, 31.34], [-1.93, 4.29, 31.05]], "relaxed_positions_A": [[-6.18, 11.79, 6.86], [-7.86, 13.8, 7.78], [-10.58, 9.83, 8.89], [-8.36, 11.89, 10.78], [-5.65, 13.88, 11.8], [-8.34, 15.87, 12.82], [-6.11, 11.9, 14.64], [-7.88, 13.88, 15.67], [-10.57, 9.92, 16.69], [-8.34, 11.9, 18.51], [-5.65, 13.88, 19.53], [-8.34, 15.87, 20.56], [-6.11, 11.9, 22.38], [-7.88, 13.88, 23.4], [-10.56, 9.92, 24.42], [-8.41, 11.88, 26.37], [-5.79, 13.88, 27.28], [-8.47, 15.83, 28.28], [-1.72, 5.84, 6.86], [-3.4, 7.85, 7.78], [-1.65, 9.83, 8.89], [-3.89, 5.94, 10.78], [-1.18, 7.93, 11.8], [-3.87, 9.92, 12.82], [-1.64, 5.95, 14.64], [-3.42, 7.93, 15.67], [-1.64, 9.92, 16.69], [-3.87, 5.95, 18.51], [-1.18, 7.93, 19.53], [-3.87, 9.92, 20.56], [-1.64, 5.95, 22.38], [-3.42, 7.93, 23.4], [-1.63, 9.93, 24.41], [-3.93, 6.01, 26.12], [-1.29, 7.99, 27.24], [-4.07, 9.98, 28.2], [-6.18, 5.84, 6.86], [-7.86, 7.85, 7.78], [-6.12, 9.83, 8.89], [-3.89, 11.89, 10.78], [-5.65, 7.93, 11.8], [-8.34, 9.92, 12.82], [-6.11, 5.95, 14.64], [-7.88, 7.93, 15.67], [-6.11, 9.92, 16.69], [-3.87, 11.9, 18.51], [-5.65, 7.93, 19.53], [-8.34, 9.92, 20.56], [-6.11, 5.95, 22.38], [-7.88, 7.93, 23.4], [-6.1, 9.93, 24.42], [-3.96, 11.93, 26.22], [-5.78, 7.96, 27.22], [-8.52, 9.91, 28.32], [-10.65, 11.79, 6.86], [1.07, 1.9, 7.78], [2.82, 3.88, 8.89], [-12.83, 11.89, 10.78], [-10.12, 13.88, 11.8], [0.59, 3.97, 12.82], [-10.57, 11.9, 14.64], [1.05, 1.98, 15.67], [2.83, 3.97, 16.69], [-12.81, 11.9, 18.51], [-10.12, 13.88, 19.53], [0.59, 3.97, 20.56], [-10.57, 11.9, 22.38], [1.05, 1.98, 23.4], [2.83, 3.97, 24.42], [-12.85, 11.87, 26.33], [-10.26, 13.88, 27.32], [0.42, 3.99, 28.16], [2.75, 5.84, 6.86], [1.07, 7.85, 7.78], [-1.65, 3.88, 8.89], [0.57, 5.94, 10.78], [-1.18, 1.98, 11.8], [-3.87, 3.97, 12.82], [2.83, 5.95, 14.64], [1.05, 7.93, 15.67], [-1.64, 3.97, 16.69], [0.59, 5.95, 18.51], [-1.18, 1.98, 19.53], [-3.87, 3.97, 20.56], [2.83, 5.95, 22.38], [1.05, 7.93, 23.4], [-1.63, 3.98, 24.41], [0.52, 5.97, 26.21], [-1.3, 1.99, 27.24], [-4.02, 4.08, 28.11], [3.7, 5.33, 43.23], [-11.48, 11.43, 42.97], [2.38, 5.12, 41.89], [-12.97, 11.57, 41.77], [-11.79, 13.03, 41.02], [3.37, 6.52, 40.88], [2.53, 3.8, 40.59], [-8.25, 16.2, 40.47], [1.51, 2.45, 39.47], [-9.5, 14.93, 39.36], [0.25, 1.18, 38.48], [1.99, 6.41, 38.33], [-11.38, 10.91, 38.14], [-9.66, 16.33, 38.0], [-12.83, 11.72, 37.06], [-10.43, 12.16, 36.92], [3.38, 6.4, 36.01], [-11.88, 13.02, 35.9], [-8.31, 16.31, 35.61], [2.4, 3.7, 35.45], [-1.24, 1.81, 34.61], [-6.92, 15.45, 34.52], [1.95, 6.42, 33.58], [0.17, 0.93, 33.47], [-9.61, 16.05, 32.88], [-11.42, 10.69, 32.85], [2.18, 5.12, 32.26], [-13.01, 11.6, 32.12], [-11.72, 12.24, 30.85], [3.37, 5.73, 30.89], [-8.81, 12.47, 43.23], [-6.12, 12.62, 42.97], [-10.13, 12.26, 41.89], [-7.61, 12.76, 41.77], [-6.43, 14.22, 41.02], [-9.14, 13.66, 40.88], [-9.98, 10.94, 40.59], [-7.36, 11.44, 40.47], [-6.53, 15.54, 39.47], [-8.61, 10.17, 39.36], [-7.79, 14.27, 38.48], [-10.52, 13.55, 38.33], [-6.02, 12.1, 38.14], [-8.77, 11.57, 38.0], [-7.47, 12.91, 37.06], [-5.07, 13.35, 36.92], [-9.13, 13.54, 36.0], [-6.53, 14.21, 35.9], [-7.42, 11.55, 35.61], [-10.11, 10.84, 35.45], [-9.29, 14.9, 34.59], [-6.03, 10.69, 34.52], [-10.55, 13.56, 33.53], [-7.88, 14.03, 33.45], [-8.73, 11.29, 32.89], [-6.07, 11.88, 32.85], [-10.33, 12.24, 32.22], [-7.66, 12.79, 32.12], [-6.36, 13.45, 30.86], [-9.1, 12.82, 30.84], [-2.55, 8.9, 43.23], [0.14, 9.05, 42.97], [-3.88, 8.69, 41.89], [-1.36, 9.19, 41.77], [-4.64, 4.7, 41.02], [-2.89, 10.09, 40.88], [-3.72, 7.37, 40.59], [-1.11, 7.87, 40.47], [-4.75, 6.02, 39.47], [-2.36, 6.6, 39.36], [-1.54, 10.7, 38.48], [-4.27, 9.98, 38.33], [0.23, 8.53, 38.14], [-2.52, 8.0, 38.0], [-1.22, 9.34, 37.06], [-3.28, 3.83, 36.92], [-2.87, 9.97, 36.0], [-4.74, 4.69, 35.9], [-1.17, 7.98, 35.62], [-3.86, 7.26, 35.46], [-3.04, 11.33, 34.6], [0.22, 7.12, 34.54], [-4.3, 9.99, 33.54], [-1.63, 10.46, 33.46], [-2.48, 7.71, 32.92], [0.19, 8.29, 32.9], [-4.08, 8.65, 32.24], [-1.4, 9.19, 32.15], [-0.08, 9.79, 30.89], [-2.84, 9.19, 30.86], [-7.91, 7.71, 43.23], [-5.22, 7.86, 42.97], [-4.77, 13.45, 41.89], [-6.72, 8.0, 41.77], [-5.53, 9.46, 41.02], [-8.25, 8.9, 40.88], [-4.62, 12.13, 40.59], [-6.47, 6.68, 40.47], [-5.64, 10.78, 39.47], [-3.25, 11.36, 39.36], [-6.9, 9.51, 38.48], [-9.63, 8.79, 38.33], [-5.13, 7.34, 38.14], [-3.41, 12.76, 38.0], [-6.58, 8.15, 37.06], [-4.17, 8.59, 36.92], [-8.23, 8.78, 36.0], [-5.63, 9.45, 35.9], [-6.53, 6.79, 35.61], [-4.76, 12.03, 35.45], [-8.4, 10.14, 34.59], [-5.14, 5.93, 34.52], [-9.66, 8.79, 33.54], [-6.99, 9.27, 33.45], [-3.37, 12.48, 32.89], [-5.18, 7.11, 32.86], [-4.98, 13.43, 32.22], [-6.77, 8.02, 32.12], [-5.45, 8.65, 30.86], [-8.21, 8.04, 30.84], [-1.66, 4.14, 43.23], [1.03, 4.29, 42.97], [-2.98, 3.93, 41.89], [-0.47, 4.43, 41.77], [0.72, 5.89, 41.02], [-1.99, 5.33, 40.88], [-2.83, 2.61, 40.59], [-0.21, 3.11, 40.47], [0.61, 7.21, 39.47], [-1.46, 1.84, 39.36], [-0.64, 5.94, 38.48], [-3.37, 5.22, 38.33], [1.12, 3.77, 38.14], [-1.62, 3.24, 38.0], [-0.32, 4.58, 37.06], [2.08, 5.02, 36.92], [-1.98, 5.2, 36.01], [0.62, 5.88, 35.91], [-0.26, 3.22, 35.61], [1.5, 8.46, 35.46], [-2.15, 6.57, 34.62], [1.13, 2.36, 34.52], [-3.41, 5.22, 33.55], [-0.73, 5.69, 33.48], [-1.58, 2.94, 32.91], [1.09, 3.55, 32.85], [-3.18, 3.89, 32.26], [-0.52, 4.46, 32.15], [0.79, 5.2, 30.92], [-1.96, 4.45, 30.87]], "largest_force_eV_per_A": 0.063}, "notes_on_the_results": {"warnings": ["The Fermi level has reached r²SCAN's own valence band, whose carriers hold it back, so the barriers are less sure. The edges are read just behind the relaxed atoms.", "A negative barrier's size isn't reliable, since the edges were corrected after the charge had settled, and the k-mesh misses the band's extremum. It means that there is little or no barrier, and that the other is about the gap."]}, "run_times": ["structure search with the learned potential PET-MAD and D3 (240 atoms): 588 s on 16 vCPUs (AMD EPYC).", "r²SCAN+rVV10 potentials and edges of a bulk crystal in our DFT code (3 atoms): 4 s on 16 vCPUs (AMD EPYC).", "HSE06 band edges of a bulk crystal in our DFT code (3 atoms): 7 s on 16 vCPUs (AMD EPYC).", "r²SCAN+rVV10 relaxation of a slab in our DFT code, 3 runs (90 to 240 atoms): 219 to 3,038 s each on 16 vCPUs (AMD EPYC, Intel Xeon).", "r²SCAN+rVV10 single point of a slab in our DFT code (240 atoms): 441 s on 60 vCPUs (AMD EPYC).", "r²SCAN+rVV10 single point of a slab in our DFT code, 2 runs (90 to 150 atoms): 114 to 286 s each on 16 vCPUs (AMD EPYC, Intel Xeon)."]}